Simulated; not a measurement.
{"what": "One Kr atom of 25 eV hits bare Si(100), with buckled dimers (p(2×2)), along the normal, as an ion from a plasma would", "aimed_at": "a point 0.1 Å from the highest Si atom", "series": "Other records change one of the energy, the projectile, the angle, the aim and the surface.", "method": "Born–Oppenheimer dynamics on r²SCAN forces from plane-wave PAW DFT in VASP, at a cutoff of 400 eV, with the PAW files Si_GW, H_GW and Kr_GW, the Γ point, Gaussian smearing of 0.08 eV and no dipole correction. Our script moved the atoms by velocity Verlet, with a varying time step. The slab was relaxed in r²SCAN, to forces of 0.04 eV/Å, and starts at rest, with no thermal or zero-point motion. The Kr arrives as a neutral atom with 25 eV far from the surface, and stands for an ion that has been neutralised on its way in. The atoms at the slab's back are on weak springs, with friction and a mass of at least 16 daltons, so that they take up the shock as a deep solid would. Atoms over 6.1 Å to the side of the first contact have a weaker friction, which takes up what would have spread sideways, unless the projectile has touched them or they're off their sites. Spin-polarised states are tried as atoms come loose. They're also tried every 70 steps while a bond is broken. From 604 fs on, up to 32 more trials come every four steps while a recoil of B, C, N, O, S, Se, Mo or W that has been torn from its bonds has no moment, or has come back with a high spin (when a lower one is tried), and up to 20 of them every ten steps while a bond is broken and there's no spin. A torn recoil counts as loose. If a trial's state is lower, and the atom or group that gains the moment is loose, that gets the difference back as motion, having been pulled back by too high a state. Otherwise the difference is lost. Whatever comes clear of the slab is taken out of the cell, and its energy is corrected for the rest of its way by calculating it and the slab apart. The run ends 60 fs after the last atom had 1 eV or was on its way out, or at a limit of time or steps. It goes on for up to 510 fs after the hardest collision while a halogen, or a projectile heavier than He, is driven in and most of the energy is potential, since it may then rebound. This one first stopped at 418 fs, and was continued in case a displaced atom had been slow only at its turning point. If a bond has changed, an atom other than H is over 2 Å from its place, or the slab has gained or lost an atom, it's then relaxed with its back held, which is a sudden quench.", "surface": "The slab was cut from the bulk crystal, with 7 atomic layers and an H-capped back. The lowest 2 layers and their H are held. The p(2×2) buckling stands in for the real face's closely related c(4×2). For this impact it was repeated sideways, to 2 times the area and thickened by 2.7 Å of its crystal. The cell is Si₁₄₄H₃₂, over 236 Å², and 11.9 Å thick. Here only 64 atoms count as its back, and the rest are free.", "known_errors": "This is one trajectory, and no yield or mean. The first collision changes smoothly with the aim and the energy, but what leaves and what damage stays can change wholly with a shift of a few tenths of an Å, as a real surface's vibrations would bring. The surface is undamaged, where one under a plasma is soon disordered. The electrons stay in their ground state, so an ion's neutralisation energy and any heating of the electrons are left out. Along the part of its path that lies no more than 1 Å outside the slab, Lindhard and Scharff's formula puts the projectile's loss to them at 0.7 eV (3% of its energy), which is only a rough guide for so slow an atom. The usual cells' sizes and frictions were tested with the learned potential NEP89 and a ZBL repulsion, on 780 impacts of Ar at 25 to 75 eV on 13 surfaces, against cells of about 800 to 1,500 atoms, which for the amorphous ones were wider but no deeper. The projectile's fate was the same in 97%, and the energy that it kept differed by a mean 0.4% of the impact's. Where either cell lost an atom off its top, both lost as many in about 70%. The counts of broken bonds differed by 28% of their mean. This sort of impact hasn't been checked against measurements.", "depths": "Depths count down from the host's top, which is the highest atom of its own elements in the slab at rest, outside any loose molecule, and are negative above that. Bonds are judged by distance.", "first_atoms_near_the_line_of_flight_in_r²SCAN": [{"atom": "Si", "depth_Å": 0.01, "off_the_line_by_Å": 0.1, "bonded_to": "3 Si", "its_shortest_bond_Å": 2.32}, {"atom": "Si", "depth_Å": 1.45, "off_the_line_by_Å": 1.82, "bonded_to": "4 Si", "its_shortest_bond_Å": 2.33}, {"atom": "Si", "depth_Å": 1.45, "off_the_line_by_Å": 1.99, "bonded_to": "4 Si", "its_shortest_bond_Å": 2.33}, {"atom": "Si", "depth_Å": 4.31, "off_the_line_by_Å": 1.22, "bonded_to": "4 Si", "its_shortest_bond_Å": 2.33}], "outcome_in_r²SCAN": "The Kr is reflected, and keeps 2.33 eV (9.3% of its energy). Nothing else leaves within 610 fs. Once relaxed, atoms of the slab that have moved by over 1 Å: 2 Si (the deepest began 4.3 Å beneath the host's top). The furthest move is 1.60 Å. Bonds between its remaining atoms that are broken: 3 Si–Si. New ones: 9 Si–Si (2.34 to 2.62 Å).", "the_trajectory_in_r²SCAN": {"fs": 610, "steps": 225, "the_projectile's_greatest_depth_Å": 1.55, "its_closest_approaches_Å": {"Si": 1.8}, "falls_to_a_lower_electronic_state": ["0.01 eV at 148 fs", "0.12 eV at 361 fs", "0.10 eV at 574 fs"], "what_came_clear": [{"what": "Kr", "through": "the top", "clear_after_fs": 358, "kinetic_energy_far_away_eV": 2.33, "degrees_from_the_normal": 14, "turned_by_degrees": 166, "cost_of_the_rest_of_its_way_when_taken_out_eV": 0.07}], "greatest_kinetic_energy_of_one_of_the_slab's_atoms_eV": {"Si": {"in_the_trajectory": 13.22, "from_a_head-on_collision_of_two_free_atoms": 18.8}}, "where_the_energy_is_at_the_end_eV": {"the_motion_of_all_that_left": 2.33, "the_motion_of_all_that_stayed": 5.07, "potential_energy": 8.34, "taken_up_by_friction": 9.13, "lost_in_changes_of_electronic_state": 0.2, "lost_by_the_total's_error": -0.07}, "some_steps": {"columns": ["fs", "the projectile's depth, Å", "its kinetic energy, eV", "its nearest atom, Å", "the slab's kinetic energy, eV", "the potential energy, eV"], "rows": [[1.3, -3.9, 24.99, "Si 3.91", 0.0, 0.01], [9.9, -3.25, 24.83, "Si 3.26", 0.0, 0.18], [18.5, -2.6, 23.99, "Si 2.63", 0.03, 0.99], [27.4, -1.96, 21.58, "Si 2.08", 0.48, 2.95], [37.3, -1.32, 13.31, "Si 1.80", 5.76, 5.96], [51.5, -0.69, 6.07, "Si 2.37", 15.15, 3.8], [69.8, -0.09, 4.08, "Si 2.92", 9.96, 10.99], [121.3, 1.18, 1.51, "Si 2.50", 6.39, 17.05], [205.3, 1.41, 0.55, "Si 2.86", 8.24, 14.35], [304.3, -0.31, 2.35, "Si 3.66", 6.56, 12.09], [358.3, -1.54, 2.39, "Si 4.29", 6.64, 10.96], [400.3, null, null, null, 5.44, 11.51], [610.3, null, null, null, 5.07, 8.34]]}}, "the_hardest_collision": {"about": "The step with the greatest force on the projectile, before anything had left. Its potential energy counts from the slab at rest and the projectile far away, and is a single point in each method on r²SCAN's structures. ", "fs": 37.3, "depth_Å": -1.32, "nearest_atom": "Si", "distance_Å": 1.8, "r²SCAN_force_eV_per_Å": 18.7, "the_projectile's_kinetic_energy_eV": 13.31, "potential_energy_eV": {"r²SCAN": 5.96, "r²SCAN+rVV10": 5.8, "PBEsol": 5.46, "RPBE": 6.43}, "the_methods'_spread": "0.97 eV, which is 4% of the impact's energy"}, "afterwards": {"about": "The slab was relaxed in r²SCAN to forces of 0.04 eV/Å, which can leave a few tenths of an eV of strain. The lasting energy is that of this slab, and of each atom or group that was taken out, relaxed and at rest, over the untouched slab's and the free projectile's. The other methods' are single points on r²SCAN's structures. One k-point couples the damage to its periodic images, so each method's value includes +1.13 eV, by which a shifted 2×2 mesh changes r²SCAN's on the same structures.", "lasting_energy_eV (negative is downhill)": {"r²SCAN": 3.8, "r²SCAN+rVV10": 3.77, "PBEsol": 3.01, "RPBE": 3.79}, "methods_on_its_sign": "they agree", "starting_places_with_no_like_atom_within_1_Å": "2 Si", "the_furthest_moves_of_over_1_Å": ["Si from 0.79 -0.92 -4.31 to 0.24 -0.20 -2.99", "Si from 3.51 -3.64 -4.08 to 2.84 -2.96 -3.30"]}, "starting_structure": {"about": "36 atoms at and beneath the first contact, relaxed in r²SCAN. All places are in Cartesian Å, with x and y from the aim, and z from the host's top. The line of flight crosses x = y = 0 at z = -0.01.", "cell": [[10.872, 10.872, 0.0], [-10.872, 10.872, 0.0], [0.0, 0.0, 25.9]], "r²SCAN_gap_on_these_k-points_eV": 0.43, "atoms": ["Si 4.44 0.87 0.00", "Si -1.00 -4.56 0.00", "Si -1.00 6.31 0.00", "Si -6.43 0.87 0.00", "Si -0.09 -0.03 -0.01", "Si -3.97 3.84 -0.70", "Si 1.47 -1.60 -0.71", "Si 2.88 2.43 -0.71", "Si -2.56 -3.00 -0.71", "Si 0.66 -3.66 -1.43", "Si -4.78 1.78 -1.43", "Si 6.10 1.78 -1.43", "Si 3.53 -0.79 -1.44", "Si -1.91 4.65 -1.43", "Si -1.91 -6.22 -1.43", "Si 0.82 1.62 -1.45", "Si -1.75 -0.95 -1.45", "Si 3.69 4.49 -1.45", "Si -4.62 -3.81 -1.45", "Si -0.55 3.14 -2.67", "Si -3.26 0.42 -2.67", "Si 4.89 -2.30 -2.68", "Si 2.17 -5.02 -2.67", "Si 2.18 0.41 -2.98", "Si -0.54 -2.30 -2.98", "Si 4.90 3.13 -2.98", "Si -3.26 -5.02 -2.98", "Si -1.93 1.80 -4.08", "Si 0.84 4.47 -4.08", "Si -4.60 -0.96 -4.08", "Si 3.51 -3.64 -4.08", "Si 0.79 -0.92 -4.31", "Si 3.55 1.75 -4.31", "Si -1.88 -3.68 -4.31", "Si -0.60 0.47 -5.55", "Si 2.19 -2.32 -5.55"]}, "run_times": ["r²SCAN relaxation in VASP (176 atoms): 1,310 s on 32 vCPUs (Intel Xeon).", "single points of a free atom or molecule in VASP, in several spin states (r²SCAN) (1 atoms): 33 s on 16 vCPUs (AMD EPYC).", "a leg of a r²SCAN trajectory in VASP, 7 runs (177 atoms): 1,602 to 7,835 s each on 32 vCPUs (AMD EPYC).", "r²SCAN relaxation in VASP, after an impact, 2 runs (176 atoms): 3,458 to 4,867 s each on 32 vCPUs (AMD EPYC).", "single points in VASP (r²SCAN, r²SCAN+rVV10, PBEsol, RPBE), 3 runs (176 to 177 atoms): 286 to 1,489 s each on 32 vCPUs (AMD EPYC).", "single points of a free atom or molecule in VASP, in several spin states (r²SCAN, r²SCAN+rVV10, PBEsol, RPBE) (1 atoms): 46 s on 16 vCPUs (AMD EPYC).", "single point in VASP (r²SCAN), 2 runs (176 atoms): 540 to 1,212 s each on 32 vCPUs (Intel Xeon).", "r²SCAN single point in VASP, with Bader's charges by critic2 (176 atoms): 283 s on 32 vCPUs (AMD EPYC)."]}